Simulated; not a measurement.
{"material": "amorphous Si₉₄Ti₆ oxynitride with 14% N", "family": "silicate, aluminate and oxynitride glasses", "design": {"Al": 0, "Mg": 0, "Sr": 0, "La": 0, "Y": 0, "Sc": 0, "Ta": 0, "Ti": 6, "nitrogen": 14}, "nominal_atomic_percent": {"Si": 32.76, "Ti": 2.09, "O": 56.03, "N": 9.12}, "method": "One small cell of this glass, which a learned potential quenched from the melt. r²SCAN in the DFT code relaxed the atoms without spin, in a cell whose volume the potential had set, and HSE06 was run on the result. A gap lies between a cell's highest filled and lowest empty levels at Γ, so tail and defect states count. The formation energy is from the elements' crystals and O₂ and N₂ molecules, with no correction. The quench is many orders of magnitude faster than any real melt's, and the glass has no hydrogen or pores, so a deposited film may be denser or lighter. This composition may crystallise, unmix or lose nitrogen when it is really melted.", "check_against_measurements": "None of these values has been checked against measurements.", "atoms_in_the_cell": {"N": 8, "O": 46, "Si": 27, "Ti": 2}, "shows_crystalline_order": false, "formation_energy_ev_per_atom": -2.549, "r2scan_gap_ev": 0.655, "hse06_gap_ev": 1.663, "relaxation": {"converged": true, "steps": 6, "energy_change_ev": -0.198, "largest_force_left_ev_per_angstrom": 0.054}, "structure_from_the_learned_potential": {"cubic_cell_side_angstrom": 10.544, "positions_angstrom": {"N": [[8.643, 2.61, 0.383], [8.941, 4.459, 8.036], [9.894, 8.203, 1.115], [3.313, 3.641, 2.554], [5.791, 2.91, 1.065], [5.909, 9.058, 4.242], [3.315, 7.936, 5.147], [3.515, 2.204, 4.9]], "O": [[9.747, 4.961, 5.506], [0.43, 2.775, 9.315], [5.613, 8.802, 0.337], [5.583, 0.347, 9.363], [8.818, 8.951, 3.703], [3.577, 7.228, 0.146], [7.199, 4.92, 10.158], [3.427, 10.489, 6.657], [3.702, 4.526, 10.53], [10.214, 2.625, 6.682], [0.343, 8.869, 9.122], [2.171, 2.053, 7.394], [0.394, 7.015, 7.363], [7.285, 0.635, 7.466], [7.645, 7.324, 5.423], [1.849, 5.618, 1.476], [7.528, 7.288, 2.658], [6.584, 2.724, 9.036], [4.877, 1.938, 7.29], [7.2, 2.019, 3.328], [2.982, 6.405, 7.279], [3.232, 1.947, 0.38], [1.613, 6.157, 9.516], [6.884, 0.381, 1.217], [0.807, 0.328, 0.444], [8.365, 4.369, 3.41], [8.829, 6.88, 9.354], [3.995, 8.202, 2.465], [0.657, 4.306, 3.496], [9.215, 9.27, 7.26], [3.236, 10.081, 4.246], [1.184, 9.277, 6.405], [5.666, 3.916, 4.138], [2.21, 0.98, 2.552], [4.831, 1.016, 2.76], [7.774, 3.252, 5.685], [6.614, 8.643, 7.457], [10.044, 5.002, 0.235], [1.352, 4.464, 7.495], [3.448, 5.078, 4.961], [3.169, 9.855, 0.622], [6.89, 6.162, 7.864], [0.846, 3.12, 1.216], [5.295, 6.563, 6.071], [7.93, 9.732, 9.597], [9.982, 6.511, 3.251]], "Si": [[0.848, 2.943, 7.763], [6.482, 10.087, 10.448], [7.186, 3.303, 10.461], [3.446, 1.082, 3.597], [7.242, 3.424, 4.158], [7.772, 9.687, 7.869], [0.14, 8.619, 7.486], [1.628, 4.135, 2.219], [3.477, 1.596, 6.56], [2.678, 9.385, 5.77], [9.126, 7.743, 2.614], [1.551, 5.985, 7.845], [3.731, 6.431, 5.837], [2.781, 5.848, 0.164], [6.227, 1.597, 2.103], [7.992, 5.505, 8.837], [2.343, 0.691, 0.948], [7.317, 8.234, 4.057], [6.633, 7.185, 6.678], [4.083, 3.235, 0.976], [6.079, 1.45, 8.243], [9.789, 5.037, 3.911], [9.078, 3.847, 6.533], [4.023, 3.762, 4.173], [4.1, 8.558, 0.892], [4.365, 8.688, 3.959], [10.126, 3.317, 0.105]], "Ti": [[10.049, 9.703, 10.533], [10.261, 6.708, 10.365]]}}, "structure_relaxed_by_dft": {"cubic_cell_side_angstrom": 10.544, "positions_angstrom": {"N": [[8.654, 2.616, 0.357], [8.922, 4.398, 8.032], [9.833, 8.231, 1.102], [3.313, 3.643, 2.552], [5.802, 2.891, 1.048], [5.916, 9.07, 4.261], [3.316, 7.945, 5.148], [3.534, 2.208, 4.904]], "O": [[9.728, 4.976, 5.487], [0.444, 2.788, 9.292], [5.605, 8.796, 0.352], [5.591, 0.349, 9.368], [8.838, 8.959, 3.735], [3.574, 7.222, 0.145], [7.211, 4.908, 10.16], [3.401, 10.508, 6.662], [3.707, 4.514, 10.533], [10.245, 2.63, 6.641], [0.295, 8.937, 9.14], [2.187, 2.103, 7.389], [0.383, 7.045, 7.423], [7.294, 0.64, 7.478], [7.651, 7.327, 5.419], [1.848, 5.621, 1.477], [7.522, 7.321, 2.674], [6.608, 2.724, 9.027], [4.889, 1.942, 7.291], [7.215, 1.997, 3.308], [2.968, 6.441, 7.272], [3.24, 1.929, 0.384], [1.609, 6.124, 9.524], [6.88, 0.346, 1.233], [0.809, 0.322, 0.481], [8.361, 4.366, 3.38], [8.873, 6.802, 9.347], [3.988, 8.203, 2.473], [0.644, 4.307, 3.481], [9.198, 9.266, 7.248], [3.253, 10.088, 4.257], [1.185, 9.28, 6.436], [5.675, 3.901, 4.118], [2.212, 0.984, 2.568], [4.82, 1.026, 2.739], [7.79, 3.234, 5.659], [6.62, 8.647, 7.444], [10.022, 4.976, 0.259], [1.339, 4.494, 7.471], [3.461, 5.079, 4.968], [3.17, 9.854, 0.633], [6.887, 6.16, 7.86], [0.856, 3.129, 1.199], [5.294, 6.575, 6.059], [7.924, 9.718, 9.609], [9.969, 6.515, 3.216]], "Si": [[0.842, 2.969, 7.737], [6.468, 10.077, 10.449], [7.187, 3.294, 10.459], [3.453, 1.091, 3.6], [7.264, 3.403, 4.136], [7.759, 9.69, 7.873], [0.124, 8.646, 7.508], [1.619, 4.135, 2.218], [3.484, 1.607, 6.574], [2.67, 9.383, 5.774], [9.111, 7.766, 2.63], [1.542, 5.998, 7.853], [3.735, 6.438, 5.841], [2.786, 5.834, 0.173], [6.235, 1.581, 2.098], [7.971, 5.449, 8.811], [2.348, 0.687, 0.968], [7.322, 8.255, 4.072], [6.643, 7.188, 6.677], [4.095, 3.225, 0.978], [6.09, 1.454, 8.251], [9.772, 5.041, 3.888], [9.09, 3.835, 6.513], [4.045, 3.768, 4.165], [4.097, 8.552, 0.903], [4.377, 8.712, 3.956], [10.143, 3.276, 0.091]], "Ti": [[10.016, 9.733, 0.02], [10.248, 6.646, 10.396]]}}, "run_times": ["a learned potential's quench at 7 K/ps in LAMMPS, 4 melts to a run, 4 runs (396 to 399 atoms): 4,044 to 4,147 s each on 4 vCPUs (AMD EPYC).", "a learned potential's quench of 6 small cells in LAMMPS (83 atoms): 198 s on 4 vCPUs (AMD EPYC).", "r²SCAN relaxation, 6 runs (78 to 83 atoms): 34 to 88 s each on 16 vCPUs (Intel Xeon).", "r²SCAN single point, 6 runs (78 to 83 atoms): 8 to 13 s each on 16 vCPUs (Intel Xeon).", "HSE06 single point, 6 runs (78 to 83 atoms): 18 to 32 s each on 16 vCPUs (Intel Xeon)."]}